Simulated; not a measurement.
{"reaction": "SiH3N(CH3)2 + Si2H6 → CH3N(CH3)SiH2SiH3 + SiH4", "what": "Silylation in the gas: H on Si changes places with SiH3 on the Si of Si2H6.", "about": "One reaction of two uncharged molecules in the gas. The first is a precursor for atomic layer or chemical vapour deposition, a fragment of one or the product of its earlier exchanges, and the other a co-reactant, etchant, by-product or radical that it may meet. Such reactions run where doses overlap, and are only analogues of those on a surface. The reaction was listed by rule, so the same pair may react faster in another way, and its molecules may never have been made. Each is taken as a monomer, though some, such as BH3 and many of Al's, dimerise. Formulas show which atoms are joined, and no multiple bonds.", "method": {"program": "PySCF 2.15.1, in Gaussian basis sets with density fitting. Elements beyond Kr have scalar-relativistic core potentials, and lighter ones no relativity.", "search": "The learned potential OrbMol-v2 searched each molecule's shapes, conformers and spins. It sought the path from random guesses with the bonds half made, and by drawing the free molecules together, and followed each saddle down on both sides. Isomers of one complex are taken to interconvert freely.", "structures": "The lowest few forms of each molecule and the lowest path's saddles were relaxed in ωB97X-D3(BJ), in def2-TZVP with def2-SVP on C and H. So were that path's intermediates, and the reactants' complex and the deepest one where the potential binds them by over 34 kJ/mol, in one whole spin. That functional also gave the harmonic vibrations (by finite differences), the dipoles, the Mayer bond orders and the Hirshfeld charges, whose free atoms are spherical, spin-restricted Hartree–Fock ones.", "energies": "Single points on those structures in def2-TZVPD, with no counterpoise correction. ωB97M-V is the main method, and each molecule has the spin that is lowest in it. Open shells are unrestricted, and so is a singlet saddle, pair's complex or molecule with a partly filled d shell, where ωB97X-D3(BJ) finds that lower. Those states were tested for stability only in that functional, from which the others start. The d⁰ molecules of Cr, Ru and Os were tested too, unless a doubt says otherwise, but are taken as open shells only where all four functionals prefer that by 8 kJ/mol or more, since exact exchange favours it. Other singlet molecules are restricted and untested. r²SCAN has no exact exchange, and usually puts barriers too low. Spin–orbit coupling is left out, but for the levels of free O, OH and halogen atoms, which are from separate first-order PBE0 runs in our DFT code.", "CCSD(T)": "On restricted Hartree–Fock orbitals with a frozen core, in def2-TZVPP, plus MP2's change on going to def2-QZVPP. It isn't extrapolated to a complete basis. Transition metals' outer s and p shells, and the d shells of Ga to Br and In to I, are correlated in these valence bases with no counterpoise correction, which overbinds their saddles and complexes (by up to 26 kJ/mol, or 39%, in a few tests in MP2).", "thermal_terms": "Ideal gases at 1 bar, of rigid rotors with unscaled harmonic vibrations, each in one conformer. The entropy of modes under about 100 cm⁻¹ is damped by Grimme's formula. All the methods share these terms.", "rates": "Transition-state theory from the free reactants over each saddle, with Eckart's tunnelling. That is in series with their meeting, as hard spheres 5 Å across, and with the products' parting, by detailed balance with such a meeting (or for a single product, with its falling apart at kT/h). They're forward rates, in the limit of high pressure, with any complex in a steady state. An error of 10 kJ/mol changes one eightfold at 300 °C. The shared entropies' error can be tenfold too, and isn't in the spread."}, "known_errors": ["Against measurements on small molecules, ωB97M-V missed three of our five marks. Its reaction enthalpies are off by 7 kJ/mol on average (8%) in 27 cases with no transition metal, which passed, and by 20 (24%) in 14 with one, which missed. Its 16 rates of abstraction are off threefold on average, which passed. Its 12 other rates are off twentyfold, and their changes between like cases by 106%, which missed. The worst are its only two of transition metals: Ti(NMe2)4 with NH3 is ten million times too slow, for no known reason, and Fe(CO)4 with H2, which changes spin, 20,000 times too fast. Its 20 activation energies are off by 7 kJ/mol (42%), which missed. In that order CCSD(T), which lacks that Ti case, is off by 6%, 16%, elevenfold, eightfold and 21%. Four more cases have no calculated rate. Nearly all the rates are of silanes and germanes, and none is of Mo, W, Ru, Rh or Ir, nor of an exchange between centres, a silylation, an addition to an oxo or a transfer of O.", "In 47 random cases with a rate, most of them small, a separate search from other random starts gave one over ten times higher in 1 (2%), by 300,000 times, and over ten times lower in 2.", "DFT refines only the potential's lowest saddle for a stage, unless that fails. "], "molecules": {"SiH3N(CH3)2": {"spin": "singlet", "reacting_bonds": ["Si–H 1.49 Å, order 0.95"], "charges_e": ["Si +0.34"], "dipole_D": 1.06, "symmetry_number": 1}, "Si2H6": {"spin": "singlet", "reacting_bonds": ["Si–Si 2.33 Å, order 0.95"], "charges_e": ["Si +0.20"], "dipole_D": 0.0, "symmetry_number": 6}, "CH3N(CH3)SiH2SiH3": {"spin": "singlet", "reacting_bonds": ["Si–Si 2.33 Å, order 0.94"], "charges_e": ["Si +0.26"], "dipole_D": 1.26, "symmetry_number": 1}, "SiH4": {"spin": "singlet", "reacting_bonds": ["Si–H 1.48 Å, order 0.96"], "charges_e": ["Si +0.29"], "dipole_D": 0.0, "symmetry_number": 12}}, "reaction_enthalpy_at_298_K_kJ_mol": {"ωB97M-V": 3.3, "PW6B95-D3(BJ)": 3.2, "PBE0-D3(BJ)": 3.4, "r²SCAN-D4": 3.9, "CCSD(T)": 3.3, "range": "0.7 kJ/mol, of values near zero", "signs": "agree"}, "of_which_zero_point_kJ_mol": -2.0, "reaction_entropy_at_298_K_J_mol_K": -8.1, "ωB97M-V_reaction_free_energy_at_1_bar_kJ_mol": {"100 °C": 6.7, "200 °C": 8.2, "300 °C": 9.7, "400 °C": 11.3}, "paths": [{"whole_spin": "singlet", "tries": 152, "path": "The lowest that one search found. A lower one may exist.", "another_search": "Those tries were in two searches, and the other's path is 0.9 powers of ten slower at 300 °C in ωB97M-V.", "stages": [{"saddle_between": "the reactants' complex and the products' complex, by descents on the potential, whose saddle is like this one", "imaginary_mode_cm-1": "310i", "enthalpy_over_the_free_reactants_at_298_K_kJ_mol": {"ωB97M-V": 221.2, "PW6B95-D3(BJ)": 201.4, "PBE0-D3(BJ)": 196.3, "r²SCAN-D4": 199.9, "CCSD(T)": 230.8, "range": "34.5 kJ/mol, 16% of their mean size", "signs": "agree"}, "of_which_zero_point_kJ_mol": 10.5, "entropy_at_298_K_J_mol_K": -186.0, "parting": ["Si–H 1.65 Å, order 0.48", "Si–Si 2.52 Å, order 0.57"], "forming": ["Si–Si 2.59 Å, order 0.45", "Si–H 1.72 Å, order 0.38"], "other_bonds_between_the_two": ["Si–Si 2.54 Å, order 0.45"], "charge_on_the_first_reactants_atoms_e": 0.02, "structure_Å": "C 0.00 0.00 0.00; H -0.39 0.78 0.68; H -0.15 0.35 -1.03; H -0.61 -0.91 0.14; N 1.41 -0.26 0.24; C 1.69 -0.72 1.59; H 2.77 -0.92 1.70; H 1.41 0.03 2.35; H 1.15 -1.65 1.81; Si 2.59 -0.11 -1.03; H 3.74 -0.82 -0.41; H 3.68 0.38 -2.17; H 1.75 -0.53 -2.17; Si 3.17 2.02 -2.28; H 2.49 3.36 -2.07; H 2.47 1.57 -3.51; H 4.61 2.37 -2.36; Si 2.67 2.18 0.19; H 3.53 3.39 0.08; H 1.26 2.61 0.31; H 3.16 1.47 1.40"}]}], "rates": {"°C": [100, 200, 300, 400], "log10_rate_constant_cm3_per_molecule_and_s": {"ωB97M-V": [-47.1, -40.4, -36.0, -32.8], "PW6B95-D3(BJ)": [-44.3, -38.2, -34.2, -31.3], "PBE0-D3(BJ)": [-43.6, -37.6, -33.7, -30.9], "r²SCAN-D4": [-44.1, -38.0, -34.0, -31.2], "CCSD(T)": [-48.4, -41.4, -36.8, -33.6], "range": [4.8, 3.8, 3.1, 2.7]}, "ωB97M-V_log10_chance_per_collision": [-37.7, -31.0, -26.6, -23.6], "ωB97M-V_limited_at_300_°C_by": "a saddle", "ωB97M-V_tunnelling_factor_at_the_highest_saddle": [1.1, 1.0, 1.0, 1.0]}, "run_times": ["search over shapes, conformers and spins, with the learned potential OrbMol-v2, 4 runs (5 to 16 atoms): 13 to 35 s each on 4 vCPUs (AMD EPYC, Intel Xeon).", "ωB97X-D3(BJ) relaxations and vibrations, and single points in four functionals, in PySCF, 3 runs (5 to 13 atoms): 24 to 245 s each on 4 vCPUs (AMD EPYC).", "ωB97X-D3(BJ) relaxations and vibrations, and single points in four functionals, in PySCF (16 atoms): 372 s on 8 vCPUs (AMD EPYC).", "search for a reaction's path, with the learned potential OrbMol-v2, 2 runs (21 atoms): 657 to 682 s each on 16 vCPUs (AMD EPYC).", "ωB97X-D3(BJ) saddle search and vibrations, and single points in four functionals, in PySCF, 2 runs (21 atoms): 1,462 to 1,878 s each on 8 vCPUs (AMD EPYC, Intel Xeon).", "CCSD(T) in a triple-zeta basis, and MP2 in that and a quadruple-zeta one, in PySCF, 3 runs (16 to 21 atoms): 1,023 to 2,530 s each on 16 vCPUs (AMD EPYC).", "CCSD(T) in a triple-zeta basis, and MP2 in that and a quadruple-zeta one, in PySCF (13 atoms): 349 s on 8 vCPUs (AMD EPYC).", "CCSD(T) in a triple-zeta basis, and MP2 in that and a quadruple-zeta one, in PySCF, 2 runs (5 to 8 atoms): 38 to 59 s each on 4 vCPUs (AMD EPYC)."]}